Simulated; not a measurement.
{"formula": "Sc2ZrRu3", "space_group": "P-3m1", "property": "Bader charges", "method": {"name": "r²SCAN, with Bader's analysis of the density", "program": "our DFT code", "known_error": "In our tests on over 100 crystals, our DFT code's and VASP's mean charges of an element differed by 0.01 e in the median, and by about 0.3 e at most, in perchlorates, where our DFT code's match a calculation with all the electrons."}, "notes": ["Sites are numbered by element in the order of the structure's list, and are given only where an element's atoms differ by 0.05 e or more.", "A Bader charge is not an oxidation state: in a salt it's usually smaller, and in an alloy it also counts how the atoms share the space.", "Our own script averages the atoms' charges, and gives any maximum of the density on a bond between two like atoms of a non-metal or metalloid to those atoms.", "Electrons between the atoms, as in an electride, count as an atom's unless the density has a maximum there."], "caution": "The crystal's structure or ground state is in some doubt; see the notes after the results.", "values": {"mean_charges_e": {"Sc": 1.5, "Zr": 1.48, "Ru": -1.49}, "charges_of_unlike_sites_e": {"Ru1": -1.53, "Ru2": -1.48}, "mean_basin_volumes_Å3": {"Sc": 10.0, "Zr": 13.1, "Ru": 22.1}}, "structure": {"cell": {"a": 4.543, "c": 5.564}, "sites": [["Sc", "2d", "1/3", "2/3", 0.3386], ["Zr", "1a", 0, 0, 0], ["Ru", "1b", 0, 0, 0.5], ["Ru", "2d", "1/3", "2/3", 0.837]], "relaxed_in": "r²SCAN", "starting_structure": "a guess, made by putting other elements into another crystal's structure, and relaxing or resizing it with learned potentials"}, "ground_state": {"method": "r²SCAN", "program": "our DFT code", "energy_above_hull_meV_per_atom": 0, "magnetic_order": "none"}, "notes_on_the_results": {"notes": ["The remaining notes are on the crystal's structure and ground state.", "Learned potentials relaxed some other structures of this formula and put them higher, and DFT didn't calculate them, so one may still be lower."]}, "run_times": {"this_property": ["Our DFT code, r²SCAN single point with Bader charges (6 atoms, 972 k-points): 16 s on 4 vCPUs (AMD EPYC)."]}}